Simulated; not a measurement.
{"formula": "Gd2P3N7", "space_group": "P-42_1m", "property": "magnetic ordering temperature, exchange couplings and magnons", "method": {"name": "r²SCAN fit to collinear orders' energies, with a classical Monte Carlo", "program": "The DFT code and UppASD 6.0.2", "known_error": "Our tests had too few crystals with such spins to give its error."}, "notes": ["These values belong to the calculated collinear order, which may well not be the real one, and another order would have others.", "The couplings are from the energies of collinear orders, with the relaxed crystal held. 15 runs were made, in cells of up to 96 atoms. The k-meshes have 18 to 45 points.", "The model leaves out anisotropy, which can hold a collinear order against a small gain.", "The Curie–Weiss temperature is much rougher than an ordering temperature, and can have the wrong sign where couplings compete.", "A coupling's neighbours are the number of such pairs that an atom of its first site has, on average.", "With the same couplings, quantum spins S would have mean-field and Curie–Weiss temperatures (S + 1)/S times as large as these classical ones.", "The model leaves out the spins' dipolar energy, which matters where they order at a few kelvin.", "The remaining notes are on the crystal's structure and ground state.", "The gap in r²SCAN is typically 20 to 30% too narrow, by our tests.", "r²SCAN can choose the wrong magnetic order, or give one to a crystal that really has none."], "caution": "Some of these results are doubtful; see the notes after them.", "values": {"neel_temperature_K": null, "mean_field_temperature_K": null, "curie_weiss_temperature_K": -8.7, "model_keeps_the_order": false, "magnon_bandwidth_meV": null, "mean_spins_with_what_they_induce_μB": {"Gd": 7.0}, "chief_couplings": [{"pair": "Gd–Gd", "distance_Å": 3.39, "neighbours": 1, "spins": "parallel", "J_meV": -0.59}, {"pair": "Gd–Gd", "distance_Å": 3.93, "neighbours": 4, "spins": "opposed", "J_meV": -0.37}, {"pair": "Gd–Gd", "distance_Å": 5.07, "neighbours": 2, "spins": "parallel", "J_meV": -0.02}, {"pair": "Gd–Gd", "distance_Å": 5.55, "neighbours": 2, "spins": "parallel", "J_meV": -0.02}, {"pair": "Gd–Gd", "distance_Å": 6.1, "neighbours": 2, "spins": "parallel", "J_meV": 0.01}, {"pair": "Gd–Gd", "distance_Å": 6.34, "neighbours": 4, "spins": "opposed", "J_meV": -0.01}, {"pair": "Gd–Gd", "distance_Å": 6.49, "neighbours": 4, "spins": "opposed", "J_meV": -0.01}]}, "structure": {"cell": {"a": 7.401, "c": 5.074}, "sites": [["Gd", "4e", 0.1617, 0.6617, 0.4904], ["P", "2a", 0, 0, 0], ["P", "4e", 0.3583, 0.8583, 0.0315], ["N", "2c", 0, 0.5, 0.8312], ["N", "4e", 0.3582, 0.8582, 0.7219], ["N", "8f", 0.0822, 0.1645, 0.8156]], "relaxed_in": "r²SCAN", "starting_structure": "a guess, made by putting other elements into another crystal's structure, and relaxing or resizing it with learned potentials"}, "ground_state": {"method": "r²SCAN", "program": "dft", "energy_above_hull_meV_per_atom": 0, "magnetic_order": "antiferromagnetic", "kind_of_order_is_decided_in_this_method": false}, "notes_on_the_results": {"notes": ["They are fitted to E = −Σ J e·e over pairs of unit vectors, so a positive J favours parallel spins. There are 7 couplings, out to 6.5 Å, which take in those of longer bonds. The fit misses the energies by 0.01 meV per spin, where those energies span 1.6 meV per spin.", "All of one atom's couplings add up to: Gd +0.96 meV. In such a sum each counts as positive where it favours this order. In the model, parallel spins lie 1.6 meV per spin above this order, with the structure held.", "Cooled in UppASD, the model ends in a spiral or canted state, 0.06 meV per spin below this order. That gain is 10.3% of the cooled state's energy. In that state the Gd–Gd pairs at 3.39 Å that are parallel in this order have a mean cosine of +0.02, and the Gd–Gd pairs at 3.93 Å that are opposed in this order have a mean cosine of −0.71.", "In a classical Monte Carlo (UppASD) the cooled state orders at 0.95 K, against 4.2 K in mean field. Since that state isn't the collinear order that was calculated, neither of its temperatures is given as a value.", "The remaining notes are on the crystal's structure and ground state.", "The magnetic order is undecided, since the lowest states are too close to rank with confidence.", "The gap depends on the order: in r²SCAN and on the same k-points, another state, with a net moment of 7.0 μB per formula unit, has a gap that is 0.09 eV narrower."]}, "run_times": {"this_property": ["r²SCAN single point, 2 runs (24 atoms, 45 k-points, spin-polarised): 34 to 40 s each on 4 vCPUs (Intel Xeon).", "r²SCAN single point, 13 runs (spin-polarised): from 10 s (48 atoms, 3×3×3 k-mesh) to 55 s (96 atoms, 18 k-points) on 16 vCPUs, summing to 5.4 min.", "UppASD, classical Heisenberg Monte Carlo temperature scan with the model's ground state (4 spins and 38 couplings per cell, supercells of some thousands of spins): 45 s on 16 vCPUs (AMD EPYC).", "Together these used 1.7 vCPU-hours."]}}